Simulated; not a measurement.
{"formula": "Lu2Ti4O11", "space_group": "C2/c", "property": "Bader charges", "method": {"name": "r²SCAN, with Bader's analysis of the density", "program": "our DFT code", "known_error": "In our tests on over 100 crystals, our DFT code's and VASP's mean charges of an element differed by 0.01 e in the median, and by about 0.3 e at most, in perchlorates, where our DFT code's match a calculation with all the electrons."}, "notes": ["Sites are numbered by element in the order of the structure's list, and are given only where an element's atoms differ by 0.05 e or more.", "A Bader charge is not an oxidation state: in a salt it's usually smaller, and in an alloy it also counts how the atoms share the space.", "Our own script averages the atoms' charges, and gives any maximum of the density on a bond between two like atoms of a non-metal or metalloid to those atoms.", "The remaining notes are on the crystal's structure and ground state.", "In a wide-gap oxide of Ti, V, Nb, Ta, Mo or W, the gap in r²SCAN is typically 0 to 15% below the measured edge of absorption, by our tests."], "values": {"mean_charges_e": {"Lu": 2.28, "Ti": 2.32, "O": -1.26}, "charges_of_unlike_sites_e": {"Ti1": 2.35, "Ti2": 2.28, "O1": -1.31, "O2": -1.3, "O3": -1.22, "O4": -1.25, "O5": -1.25, "O6": -1.24}, "mean_basin_volumes_Å3": {"Lu": 12.0, "Ti": 6.9, "O": 13.2}}, "structure": {"cell": {"a": 13.235, "b": 4.991, "c": 12.79, "beta": 111.08}, "sites": [["Lu", "8f", 0.1883, -0.0021, 0.1156], ["Ti", "8f", 0.0319, 0.4815, 0.4031], ["Ti", "8f", 0.1118, 0.0161, 0.8236], ["O", "4e", 0, 0.6819, 0.25], ["O", "8f", 0.0427, 0.1607, 0.1681], ["O", "8f", 0.0763, 0.3504, 0.5551], ["O", "8f", 0.1275, 0.2024, 0.9545], ["O", "8f", 0.1641, 0.3103, 0.39], ["O", "8f", 0.2202, 0.1539, 0.7885]], "relaxed_in": "r²SCAN", "starting_structure": "a guess, made by putting other elements into another crystal's structure, and relaxing or resizing it with learned potentials"}, "ground_state": {"method": "r²SCAN", "program": "our DFT code", "energy_above_hull_meV_per_atom": 5, "magnetic_order": "none"}, "run_times": {"this_property": ["Our DFT code, r²SCAN single point with Bader charges (34 atoms, 120 k-points): 29 s on 16 vCPUs (AMD EPYC)."]}}